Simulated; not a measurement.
{"formula": "HgAu2Cl8", "space_group": "C2/c", "property": "Bader charges", "method": {"name": "r²SCAN+rVV10, with Bader's analysis of the density", "program": "our DFT code", "known_error": "In our tests on over 100 crystals, our DFT code's and VASP's mean charges of an element differed by 0.01 e in the median, and by about 0.3 e at most, in perchlorates, where our DFT code's match a calculation with all the electrons."}, "notes": ["A Bader charge is not an oxidation state: in a salt it's usually smaller, and in an alloy it also counts how the atoms share the space.", "Our own script averages the atoms' charges, and gives any maximum of the density on a bond between two like atoms of a non-metal or metalloid to those atoms.", "The values leave out spin–orbit coupling.", "The remaining notes are on the crystal's structure and ground state.", "In our tests on compounds of Rh, Ir, Pd, Pt or Au with oxygen or a halogen, the gap in r²SCAN+rVV10 was typically 30 to 50% narrower than HSE06's, which may itself be too wide."], "values": {"mean_charges_e": {"Hg": 0.95, "Au": 0.86, "Cl": -0.33}, "mean_basin_volumes_Å3": {"Hg": 20.2, "Au": 19.6, "Cl": 28.4}}, "structure": {"cell": {"a": 17.017, "b": 7.342, "c": 12.266, "beta": 130.73}, "sites": [["Hg", "4e", 0, 0.2682, 0.25], ["Au", "8f", 0.2486, 0.4117, 0.3619], ["Cl", "8f", 0.0977, 0.3088, 0.1465], ["Cl", "8f", 0.1013, 0.0193, 0.9237], ["Cl", "8f", 0.1566, 0.496, 0.4339], ["Cl", "8f", 0.1589, 0.1856, 0.7016]], "relaxed_in": "r²SCAN+rVV10", "starting_structure": "a guess, made by putting other elements into another crystal's structure, and relaxing or resizing it with learned potentials"}, "ground_state": {"method": "r²SCAN+rVV10", "program": "our DFT code", "energy_above_hull_meV_per_atom": 0, "magnetic_order": "none"}, "run_times": {"this_property": ["Our DFT code, r²SCAN+rVV10 single point with Bader charges (22 atoms, 72 k-points): 23 s on 16 vCPUs (Intel Xeon)."]}}